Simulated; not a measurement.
{"material": "P6₃mc ZnO(11-20) on Cmcm InVO₄(011)", "family": "junctions of semiconductors and insulators", "design": {"substrate": "InVO4", "film": "ZnO", "fit": 1}, "method": "One abrupt interface between two stoichiometric slabs in vacuum, at 0 K, with the film strained to the substrate. Indices are on the axes of each space group's standard setting. Each crystal was relaxed beforehand in r²SCAN+rVV10 in VASP. The learned potential PET-MAD ranked its faces and endings, and with D3 chose the arrangement, and but for magnetic metals and some other magnets set the film's thinning and inner displacements and each slab's far face, which DFT holds as they are. r²SCAN+rVV10 in our DFT code (PAW, 480 eV, dipole correction) relaxed up to 6 Å on each side of the interface, and the same atoms of each slab alone, for up to three pairs of endings. The values are those of the pair with the highest work of separation less the cost of its two cuts, which is the potential's less what the bare slabs gain in DFT. Band edges are those of the unstrained bulk crystals in HSE06, plus any spin–orbit shift from r²SCAN in VASP, lined up by the atoms' potentials in each slab's middle, and followed to the interface along any field there.", "check_against_measurements": {"summary": "The valence offsets were compared with published measurements on 103 pairs, whatever face was measured, and the conduction offsets on 40, many of them derived from measured gaps. They were 0.91 and 0.93 eV off (root mean square). Half of the valence offsets were within 0.38 eV, but 19 missed by over 1 eV, and the worst by 3.9 eV. Sorted afterwards, those with a face that is said to be made neutral by a partly filled plane, or with a warning of a field, did no better than predicting no change, and those with a gap of over 6 eV were about 1.2 eV off. The work and the dipole are unchecked. About a fifth of the library was added after this comparison: most of its magnets, ordered alloys and semimetals, every crystal of over 24 atoms, and those with Pr, Nd or a noble gas.", "properties": {"valence offset": {"bar": "missed, with a mean error in a change of 0.92 eV, against a bar of 0.35 and 1.76 for predicting no change", "least_change_taken_as_resolved": "0.95 eV"}, "conduction offset": {"bar": "missed, with a mean error in a change of 0.70 eV, against a bar of 0.35 and 1.42 for predicting no change", "least_change_taken_as_resolved": "0.95 eV"}}}, "warnings": ["Nothing tests how far the two crystals would react in time, or whether this interface could be grown. Other faces, endings or oxygen contents can give very different values."], "caution": "Some of these results are doubtful; see the notes after them.", "substrate": {"formula": "InVO4", "space_group": "Cmcm", "lattice_lengths_A": [5.751, 8.446, 6.621], "face": "(011)", "cells_in_the_ending": 1, "outer_planes_before_relaxing": "O₄, V at 0.6 Å, In₂ at 1.2 Å, V at 1.8 Å (the cut goes through a plane of O₆, and leaves it partly filled, with O₄)", "on_the_relaxed_bare_face": "each element's outermost atom lies at a depth of 0.0 Å for O, 0.6 Å for V and 1.3 Å for In", "hse06_gap_eV": 4.65, "r2scan_rvv10_gap_without_spin_orbit_coupling_eV": 3.53, "spin_orbit_coupling_included": true, "bare_ionisation_energy_eV": 9.04, "bare_electron_affinity_eV": 4.39}, "film": {"formula": "ZnO", "space_group": "P6_3mc", "lattice_lengths_A": [3.232, 3.232, 5.202], "face": "(11-20)", "cells_in_the_ending": 1, "outer_planes_before_relaxing": "Zn₂O₂, Zn₂O₂ at 1.6 Å", "on_the_relaxed_bare_face": "each element's outermost atom lies at a depth of 0.0 Å for O and 0.2 Å for Zn", "note": "The lattice lengths are the unstrained crystal's, and the bare levels the strained film's.", "hse06_gap_eV": 2.52, "r2scan_rvv10_gap_without_spin_orbit_coupling_eV": 1.19, "spin_orbit_coupling_included": true, "bare_ionisation_energy_eV": 7.16, "bare_electron_affinity_eV": 4.64}, "fit": "2 cells of ZnO(11-20) on 1 of InVO₄(011), with [1-100] along [100], in 61.7 Å² and 196 atoms; the film is strained by +3.2% and +2.7% in the plane and −3.0% along its normal", "values": {"valence_offset_eV": 1.13, "conduction_offset_eV": -1.0, "work_of_separation_J_per_m2": 0.96, "shortest_distance_across_A": 2.0, "interface_dipole_eV": -0.75, "alignment": "straddling (type I), with the lower conduction edge in ZnO and the higher valence edge in ZnO"}, "standard_errors": {}, "definitions": {"valence_offset_eV": "The film's valence edge less the substrate's.", "conduction_offset_eV": "The film's conduction edge less the substrate's.", "work_of_separation_J_per_m2": "The energy to part the interface into two relaxed slabs, with the film still strained.", "shortest_distance_across_A": "The shortest distance between an atom of the substrate and one of the film.", "interface_dipole_eV": "How far joining raises the film's levels against the substrate's, from where a common vacuum level puts them."}, "search": ["the learned potential PET-MAD, with D3's dispersion, relaxed 32 placings, and has a work of separation of 0.90 J/m² for this one", "InVO₄ ends, before relaxing and in one cell of its face, in O₄, V at 0.6 Å, In₂ at 1.2 Å, V at 1.8 Å (the cut goes through a plane of O₆, and leaves it partly filled, with O₄)", "ZnO ends, before relaxing and in one cell of its face, in Zn₂O₂, Zn₂O₂ at 1.6 Å"], "other_endings": [], "bonding": "shortest distance across 2.00 Å (Zn–O, the film's atom first); contacts within 1.17 times their covalent radii and 0.7 Å of both atoms' shortest: Zn–O 4.9 per nm² at 2.00–2.07 Å, O–V 1.6 per nm² at 2.22 Å, O–In 3.2 per nm² at 2.27–2.33 Å", "structure": {"cell_A": [[5.751, 0.0, 0.0], [0.0, 10.732, 0.0], [0.0, 0.0, 53.76]], "symbols": "O O O O V In In V O O O O O O O O V In In V O O O O O O O O V In In V O O O O O O O O V In In V O O O O O O O O V In In V O O O O O O O O V In In V O O O O O O O O V In In V O O O O Zn Zn O O Zn Zn O O Zn Zn O O Zn Zn O O Zn Zn O O Zn Zn O O Zn Zn O O Zn Zn O O Zn Zn O O Zn Zn O O Zn Zn O O Zn Zn O O Zn Zn O O Zn Zn O O Zn Zn O O Zn Zn O O Zn Zn O O Zn Zn O O Zn Zn O O Zn Zn O O Zn Zn O O Zn Zn O O Zn Zn O O Zn Zn O O Zn Zn O O Zn Zn O O Zn Zn O O Zn Zn O O", "substrate_atoms": 84, "positions_from_the_learned_potential_A": [[4.36, 2.77, 7.29], [1.38, 2.78, 7.29], [0.0, 0.24, 7.2], [5.75, 5.44, 7.11], [5.75, 1.93, 7.78], [2.87, 3.68, 8.39], [0.0, 9.44, 8.45], [5.75, 5.78, 8.65], [5.75, 1.92, 9.46], [5.74, 7.51, 8.83], [1.52, 5.1, 9.36], [4.23, 5.1, 9.37], [1.41, 10.14, 9.88], [4.34, 10.14, 9.88], [2.87, 7.79, 9.92], [2.87, 2.27, 9.97], [2.88, 9.35, 10.47], [5.75, 0.58, 11.06], [2.87, 5.9, 10.89], [2.87, 2.47, 11.61], [2.88, 9.43, 12.12], [2.87, 4.08, 11.98], [4.34, 1.71, 12.24], [1.4, 1.71, 12.24], [4.27, 6.75, 12.4], [1.48, 6.75, 12.4], [0.0, 4.41, 12.55], [0.0, 9.78, 12.55], [0.0, 5.99, 13.03], [2.88, 7.93, 13.62], [0.0, 2.56, 13.62], [0.0, 9.87, 14.2], [0.0, 6.09, 14.7], [0.0, 0.72, 14.7], [1.48, 9.09, 14.81], [4.28, 9.09, 14.81], [1.4, 3.44, 15.03], [4.35, 3.44, 15.03], [2.88, 1.08, 15.14], [2.88, 6.44, 15.14], [2.88, 2.67, 15.64], [0.0, 4.61, 16.22], [2.88, 9.97, 16.22], [2.88, 6.54, 16.81], [2.88, 2.77, 17.3], [2.88, 8.13, 17.3], [4.35, 5.77, 17.41], [1.4, 5.77, 17.41], [4.28, 0.12, 17.64], [1.48, 0.12, 17.64], [0.0, 8.49, 17.75], [0.0, 3.12, 17.75], [0.0, 10.08, 18.24], [2.88, 1.28, 18.83], [0.0, 6.65, 18.83], [0.0, 3.22, 19.41], [0.01, 10.18, 19.9], [0.0, 4.8, 19.91], [1.47, 2.43, 20.02], [4.28, 2.44, 20.02], [1.37, 7.52, 20.28], [4.36, 7.54, 20.24], [2.87, 5.15, 20.25], [2.89, 10.59, 20.42], [2.88, 6.73, 20.8], [5.75, 8.72, 21.44], [2.86, 3.36, 21.37], [2.9, 10.7, 22.07], [2.94, 6.71, 22.43], [2.86, 1.56, 22.57], [4.39, 9.99, 22.66], [1.43, 9.91, 22.68], [4.28, 4.18, 22.78], [1.52, 4.15, 22.89], [5.74, 1.85, 23.15], [5.54, 7.41, 23.06], [5.75, 3.5, 23.47], [2.98, 5.24, 24.12], [0.08, 0.06, 24.1], [5.74, 7.34, 24.71], [5.63, 3.77, 25.08], [5.6, 9.03, 25.18], [1.62, 6.68, 24.69], [4.34, 6.4, 25.2], [5.06, 7.59, 46.41], [3.65, 4.91, 46.4], [5.3, 4.05, 46.64], [3.42, 6.74, 46.65], [2.38, 7.45, 45.17], [0.58, 4.77, 45.17], [2.43, 4.08, 45.12], [0.53, 6.76, 45.12], [5.28, 7.46, 43.52], [3.43, 4.78, 43.52], [5.3, 4.09, 43.56], [3.42, 6.77, 43.56], [2.42, 7.44, 41.99], [0.54, 4.76, 41.99], [2.41, 4.08, 41.99], [0.55, 6.76, 41.99], [5.3, 7.44, 40.42], [3.42, 4.76, 40.42], [5.28, 4.08, 40.42], [3.43, 6.76, 40.42], [2.42, 7.44, 38.85], [0.54, 4.76, 38.85], [2.41, 4.08, 38.85], [0.55, 6.76, 38.85], [5.3, 7.44, 37.29], [3.42, 4.76, 37.28], [5.28, 4.08, 37.28], [3.43, 6.76, 37.29], [2.42, 7.44, 35.72], [0.54, 4.76, 35.72], [2.41, 4.08, 35.72], [0.55, 6.76, 35.72], [5.3, 7.44, 34.15], [3.42, 4.76, 34.15], [5.28, 4.08, 34.15], [3.43, 6.76, 34.15], [2.42, 7.44, 32.58], [0.54, 4.76, 32.58], [2.41, 4.08, 32.58], [0.55, 6.76, 32.58], [5.24, 7.45, 31.09], [3.4, 4.74, 30.97], [5.28, 4.06, 31.03], [3.4, 6.74, 31.03], [2.35, 7.43, 29.47], [0.55, 4.73, 29.47], [2.44, 4.06, 29.36], [0.54, 6.7, 29.62], [5.18, 7.45, 28.14], [3.48, 4.72, 27.75], [5.33, 3.99, 27.88], [3.4, 6.69, 27.98], [2.53, 7.46, 26.38], [0.64, 4.96, 26.5], [2.48, 4.09, 26.09], [0.62, 6.85, 26.8], [5.06, 2.23, 46.41], [3.65, 10.28, 46.4], [5.3, 9.42, 46.64], [3.42, 1.37, 46.65], [2.38, 2.09, 45.17], [0.58, 10.14, 45.17], [2.43, 9.45, 45.12], [0.53, 1.4, 45.12], [5.28, 2.09, 43.52], [3.43, 10.14, 43.52], [5.3, 9.45, 43.56], [3.42, 1.41, 43.56], [2.42, 2.08, 41.99], [0.54, 10.13, 41.99], [2.41, 9.45, 41.99], [0.55, 1.4, 41.99], [5.3, 2.08, 40.42], [3.42, 10.13, 40.42], [5.28, 9.45, 40.42], [3.43, 1.4, 40.42], [2.42, 2.08, 38.85], [0.54, 10.13, 38.85], [2.41, 9.45, 38.85], [0.55, 1.4, 38.85], [5.3, 2.08, 37.29], [3.42, 10.13, 37.28], [5.28, 9.45, 37.28], [3.43, 1.4, 37.29], [2.42, 2.08, 35.72], [0.54, 10.13, 35.72], [2.41, 9.45, 35.72], [0.55, 1.4, 35.72], [5.3, 2.08, 34.15], [3.42, 10.13, 34.15], [5.28, 9.45, 34.15], [3.43, 1.4, 34.15], [2.42, 2.08, 32.58], [0.54, 10.13, 32.58], [2.41, 9.45, 32.58], [0.55, 1.4, 32.58], [5.31, 2.07, 30.97], [3.41, 10.13, 31.02], [5.26, 9.45, 31.08], [3.42, 1.41, 30.97], [2.43, 2.08, 29.4], [0.58, 10.17, 29.6], [2.41, 9.45, 29.47], [0.54, 1.42, 29.34], [5.28, 2.01, 27.67], [3.46, 10.15, 27.86], [5.26, 9.45, 28.12], [3.37, 1.45, 27.71], [2.14, 2.2, 26.36], [0.8, 9.84, 26.77], [2.56, 9.38, 26.38], [0.58, 1.05, 26.09]], "relaxed_positions_A": [[4.36, 2.77, 7.29], [1.38, 2.78, 7.29], [0.0, 0.24, 7.2], [5.75, 5.44, 7.11], [5.75, 1.93, 7.78], [2.87, 3.68, 8.39], [0.0, 9.44, 8.45], [5.75, 5.78, 8.65], [5.75, 1.92, 9.46], [5.74, 7.51, 8.83], [1.52, 5.1, 9.36], [4.23, 5.1, 9.37], [1.41, 10.14, 9.88], [4.34, 10.14, 9.88], [2.87, 7.79, 9.92], [2.87, 2.27, 9.97], [2.88, 9.35, 10.47], [5.75, 0.58, 11.06], [2.87, 5.9, 10.89], [2.87, 2.47, 11.61], [2.88, 9.43, 12.12], [2.87, 4.08, 11.98], [4.34, 1.71, 12.24], [1.4, 1.71, 12.24], [4.27, 6.75, 12.4], [1.48, 6.75, 12.4], [0.0, 4.41, 12.55], [0.0, 9.78, 12.55], [0.0, 5.99, 13.03], [2.88, 7.93, 13.62], [0.0, 2.56, 13.62], [0.0, 9.87, 14.2], [0.0, 6.09, 14.7], [0.0, 0.72, 14.7], [1.48, 9.09, 14.81], [4.28, 9.09, 14.81], [1.4, 3.44, 15.03], [4.35, 3.44, 15.03], [2.88, 1.08, 15.14], [2.88, 6.44, 15.14], [2.88, 2.67, 15.64], [0.0, 4.61, 16.22], [2.88, 9.97, 16.22], [2.88, 6.54, 16.81], [2.88, 2.77, 17.3], [2.88, 8.13, 17.3], [4.35, 5.77, 17.41], [1.4, 5.77, 17.41], [4.28, 0.12, 17.64], [1.48, 0.12, 17.64], [0.0, 8.49, 17.75], [0.0, 3.12, 17.75], [0.0, 10.08, 18.24], [2.88, 1.28, 18.83], [0.0, 6.65, 18.83], [0.0, 3.22, 19.41], [0.01, 10.18, 19.9], [0.0, 4.8, 19.91], [1.47, 2.43, 20.02], [4.28, 2.44, 20.02], [1.38, 7.52, 20.27], [4.35, 7.54, 20.22], [2.87, 5.14, 20.24], [2.88, 10.58, 20.41], [2.88, 6.72, 20.79], [5.74, 8.72, 21.44], [2.86, 3.36, 21.36], [2.9, 10.7, 22.07], [2.95, 6.7, 22.42], [2.85, 1.56, 22.57], [4.39, 9.99, 22.66], [1.43, 9.89, 22.68], [4.28, 4.18, 22.77], [1.52, 4.15, 22.87], [5.73, 1.84, 23.12], [5.54, 7.4, 23.05], [5.75, 3.49, 23.45], [2.97, 5.22, 24.1], [0.09, 0.05, 24.09], [5.73, 7.32, 24.7], [5.63, 3.76, 25.07], [5.61, 9.03, 25.18], [1.61, 6.66, 24.66], [4.33, 6.39, 25.19], [5.07, 7.59, 46.39], [3.65, 4.91, 46.39], [5.3, 4.06, 46.63], [3.42, 6.74, 46.63], [2.38, 7.46, 45.15], [0.59, 4.77, 45.15], [2.43, 4.08, 45.1], [0.54, 6.77, 45.11], [5.28, 7.46, 43.51], [3.44, 4.78, 43.5], [5.3, 4.09, 43.54], [3.42, 6.77, 43.54], [2.42, 7.45, 41.97], [0.54, 4.76, 41.97], [2.41, 4.08, 41.97], [0.56, 6.77, 41.97], [5.3, 7.45, 40.4], [3.42, 4.76, 40.4], [5.29, 4.08, 40.4], [3.43, 6.77, 40.4], [2.42, 7.45, 38.84], [0.54, 4.76, 38.84], [2.41, 4.08, 38.84], [0.56, 6.77, 38.84], [5.3, 7.45, 37.27], [3.42, 4.76, 37.27], [5.29, 4.08, 37.27], [3.43, 6.77, 37.27], [2.42, 7.45, 35.7], [0.54, 4.76, 35.7], [2.41, 4.08, 35.7], [0.56, 6.77, 35.7], [5.3, 7.45, 34.13], [3.42, 4.76, 34.13], [5.29, 4.08, 34.13], [3.43, 6.77, 34.13], [2.42, 7.45, 32.57], [0.54, 4.76, 32.57], [2.41, 4.08, 32.57], [0.56, 6.77, 32.57], [5.24, 7.45, 31.07], [3.41, 4.75, 30.96], [5.28, 4.05, 31.01], [3.4, 6.74, 31.01], [2.35, 7.43, 29.45], [0.55, 4.73, 29.45], [2.44, 4.06, 29.34], [0.54, 6.7, 29.61], [5.18, 7.45, 28.12], [3.49, 4.72, 27.74], [5.34, 3.98, 27.86], [3.4, 6.68, 27.96], [2.53, 7.45, 26.35], [0.64, 4.96, 26.49], [2.48, 4.09, 26.07], [0.61, 6.85, 26.77], [5.07, 2.23, 46.39], [3.65, 10.28, 46.39], [5.3, 9.42, 46.63], [3.42, 1.37, 46.63], [2.38, 2.09, 45.15], [0.59, 10.14, 45.15], [2.43, 9.45, 45.1], [0.54, 1.4, 45.11], [5.28, 2.09, 43.51], [3.44, 10.14, 43.5], [5.3, 9.46, 43.54], [3.42, 1.41, 43.54], [2.42, 2.08, 41.97], [0.54, 10.13, 41.97], [2.41, 9.45, 41.97], [0.56, 1.4, 41.97], [5.3, 2.08, 40.4], [3.42, 10.13, 40.4], [5.29, 9.45, 40.4], [3.43, 1.4, 40.4], [2.42, 2.08, 38.84], [0.54, 10.13, 38.84], [2.41, 9.45, 38.84], [0.56, 1.4, 38.84], [5.3, 2.08, 37.27], [3.42, 10.13, 37.27], [5.29, 9.45, 37.27], [3.43, 1.4, 37.27], [2.42, 2.08, 35.7], [0.54, 10.13, 35.7], [2.41, 9.45, 35.7], [0.56, 1.4, 35.7], [5.3, 2.08, 34.13], [3.42, 10.13, 34.13], [5.29, 9.45, 34.13], [3.43, 1.4, 34.13], [2.42, 2.08, 32.57], [0.54, 10.13, 32.57], [2.41, 9.45, 32.57], [0.56, 1.4, 32.57], [5.31, 2.08, 30.96], [3.41, 10.13, 31.0], [5.26, 9.44, 31.06], [3.42, 1.41, 30.95], [2.43, 2.08, 29.38], [0.58, 10.18, 29.59], [2.41, 9.45, 29.45], [0.54, 1.42, 29.32], [5.28, 2.0, 27.66], [3.46, 10.15, 27.85], [5.26, 9.45, 28.12], [3.37, 1.45, 27.68], [2.14, 2.19, 26.33], [0.81, 9.82, 26.77], [2.58, 9.36, 26.36], [0.6, 1.03, 26.07]], "largest_force_eV_per_A": 0.053}, "notes_on_the_results": {"warnings": ["InVO₄'s bare levels, and so the dipole, are those of its partly filled plane, and may be far from a real surface's. So may the line-up, where the crystals hardly bond."]}, "run_times": ["structure search with the learned potential PET-MAD and D3 (196 atoms): 350 s on 16 vCPUs (Intel Xeon).", "r²SCAN+rVV10 potentials and edges of a bulk crystal in our DFT code, 2 runs (4 to 12 atoms): 4 to 9 s each on 16 vCPUs (AMD EPYC).", "HSE06 band edges of a bulk crystal in our DFT code, 2 runs (4 to 12 atoms): 11 to 13 s each on 16 vCPUs (Intel Xeon).", "r²SCAN+rVV10 relaxation of a slab in our DFT code, 3 runs (84 to 196 atoms): 45 to 478 s each on 16 vCPUs (AMD EPYC, Intel Xeon).", "r²SCAN+rVV10 single point of a slab in our DFT code, 3 runs (84 to 196 atoms): 30 to 231 s each on 16 vCPUs (AMD EPYC)."]}